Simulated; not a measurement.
{"series": "Diffusion of B in place of Si, with one Si vacancy, along grain boundaries of CoSi2 (fluorite)", "what_changes": "the boundary", "about": "These values are gathered from the members' own records, and the series may have further members that aren't given here. A pair of members is compared in the methods that have both. The methods disagree on it if two put it in opposite orders, each by more than any stated margin, and it's otherwise too close to tell if one is within that margin. Signs are counted likewise. A percentage is null where the mean size is within the margin. Agreement between methods doesn't show that they're right.", "quantities": [{"quantity": "migration barrier in the easiest direction, in eV", "methods_and_checks": ["r²SCAN forms and saddles in the DFT code, from a learned potential's search, with the other methods as single points on those structures, scaled to their own lattices. They're at 0 K, with one defect in a small periodic cell. Each migration barrier counts from the lowest state in its own cell, so a boundary that binds the mover can have a higher one than the crystal and still carry more. A migration barrier leaves out the cost of forming the defect. Antisites weren't sought beside a guest, while one of the host's own defects stands for any small group that was found with that atom less or more. Too few measurements could be compared to pass or fail our migration barriers in conducting compounds. The mean error of r²SCAN was 1.56 eV for 3 loosely measured activation energies of guests in films of TiN (205% of their size, with all of ours too high). Such measurements disagree widely, and a film may have open gaps between its grains. "], "members": [{"member": "Σ3 (112)[1-10] symmetric tilt boundary", "r²SCAN": 1.35, "PBEsol": 1.23, "RPBE": 1.15}, {"member": "Σ11 (113)[1-10] symmetric tilt boundary", "note": "At the boundary a lone Si vacancy's lowest form has antisites in r²SCAN. Those weren't sought systematically beside the guest, so the pair may be only metastable, and its values don't compare with that vacancy's.", "r²SCAN": 2.12, "PBEsol": 2.01, "RPBE": 1.85}, {"member": "Σ5 (310)[001] symmetric tilt boundary", "note": "At the boundary a lone Si vacancy's lowest form has antisites in r²SCAN. Those weren't sought systematically beside the guest, so the pair may be only metastable, and its values don't compare with that vacancy's.", "r²SCAN": 3.09, "PBEsol": 2.71, "RPBE": 2.51}], "agreement": {"margin": 0.05, "all methods": {"on_each_member's_sign": {"agree": 3, "disagree": 0}, "on_each_pair's_order": {"agree": 3, "disagree": 0}}, "PBEsol against r²SCAN": {"on_each_member's_sign": {"agree": 3, "disagree": 0}, "on_each_pair's_order": {"agree": 3, "disagree": 0}, "mean_difference": -0.203, "mean_absolute_difference_as_percent_of_the_mean_size": 9.3, "mean_absolute_difference_in_changes_between_members_as_percent_of_their_mean_size": 15.5}, "RPBE against r²SCAN": {"on_each_member's_sign": {"agree": 3, "disagree": 0}, "on_each_pair's_order": {"agree": 3, "disagree": 0}, "mean_difference": -0.35, "mean_absolute_difference_as_percent_of_the_mean_size": 16.0, "mean_absolute_difference_in_changes_between_members_as_percent_of_their_mean_size": 21.8}}}, {"quantity": "segregation energy of the lowest state, in eV (negative where it's bound)", "methods_and_checks": ["r²SCAN forms and saddles in the DFT code, from a learned potential's search, with the other methods as single points on those structures, scaled to their own lattices. They're at 0 K, with one defect in a small periodic cell. Each migration barrier counts from the lowest state in its own cell, so a boundary that binds the mover can have a higher one than the crystal and still carry more. A migration barrier leaves out the cost of forming the defect. Antisites weren't sought beside a guest, while one of the host's own defects stands for any small group that was found with that atom less or more. Too few measurements could be compared to pass or fail our migration barriers in conducting compounds. The mean error of r²SCAN was 1.56 eV for 3 loosely measured activation energies of guests in films of TiN (205% of their size, with all of ours too high). Such measurements disagree widely, and a film may have open gaps between its grains. The perfect crystal's energy, from which a segregation energy counts, is corrected to a cell of 324 sites, by r²SCAN's change there, in every method. "], "members": [{"member": "Σ3 (112)[1-10] symmetric tilt boundary", "r²SCAN": -1.42, "PBEsol": -1.43, "RPBE": -1.14}, {"member": "Σ11 (113)[1-10] symmetric tilt boundary", "note": "At the boundary a lone Si vacancy's lowest form has antisites in r²SCAN. Those weren't sought systematically beside the guest, so the pair may be only metastable, and its values don't compare with that vacancy's.", "r²SCAN": -2.3, "PBEsol": -2.3, "RPBE": -1.9}, {"member": "Σ5 (310)[001] symmetric tilt boundary", "note": "At the boundary a lone Si vacancy's lowest form has antisites in r²SCAN. Those weren't sought systematically beside the guest, so the pair may be only metastable, and its values don't compare with that vacancy's.", "r²SCAN": -2.71, "PBEsol": -2.39, "RPBE": -2.09}], "agreement": {"margin": 0.05, "all methods": {"on_each_member's_sign": {"agree": 3, "disagree": 0}, "on_each_pair's_order": {"agree": 3, "disagree": 0}}, "PBEsol against r²SCAN": {"on_each_member's_sign": {"agree": 3, "disagree": 0}, "on_each_pair's_order": {"agree": 3, "disagree": 0}, "mean_difference": 0.103, "mean_absolute_difference_as_percent_of_the_mean_size": 5.1, "mean_absolute_difference_in_changes_between_members_as_percent_of_their_mean_size": 25.6}, "RPBE against r²SCAN": {"on_each_member's_sign": {"agree": 3, "disagree": 0}, "on_each_pair's_order": {"agree": 3, "disagree": 0}, "mean_difference": 0.433, "mean_absolute_difference_as_percent_of_the_mean_size": 20.2, "mean_absolute_difference_in_changes_between_members_as_percent_of_their_mean_size": 26.4}}}, {"quantity": "migration barrier in the easiest direction less the perfect crystal's, in eV", "methods_and_checks": ["r²SCAN forms and saddles in the DFT code, from a learned potential's search, with the other methods as single points on those structures, scaled to their own lattices. They're at 0 K, with one defect in a small periodic cell. Each migration barrier counts from the lowest state in its own cell, so a boundary that binds the mover can have a higher one than the crystal and still carry more. A migration barrier leaves out the cost of forming the defect. Antisites weren't sought beside a guest, while one of the host's own defects stands for any small group that was found with that atom less or more. Too few measurements could be compared to pass or fail our migration barriers in conducting compounds. The mean error of r²SCAN was 1.56 eV for 3 loosely measured activation energies of guests in films of TiN (205% of their size, with all of ours too high). Such measurements disagree widely, and a film may have open gaps between its grains. "], "members": [{"member": "Σ3 (112)[1-10] symmetric tilt boundary", "r²SCAN": -0.07, "PBEsol": -0.27, "RPBE": -0.2}, {"member": "Σ11 (113)[1-10] symmetric tilt boundary", "note": "At the boundary a lone Si vacancy's lowest form has antisites in r²SCAN. Those weren't sought systematically beside the guest, so the pair may be only metastable, and its values don't compare with that vacancy's.", "r²SCAN": 0.71, "PBEsol": 0.51, "RPBE": 0.49}, {"member": "Σ5 (310)[001] symmetric tilt boundary", "note": "At the boundary a lone Si vacancy's lowest form has antisites in r²SCAN. Those weren't sought systematically beside the guest, so the pair may be only metastable, and its values don't compare with that vacancy's.", "r²SCAN": 1.68, "PBEsol": 1.21, "RPBE": 1.16}], "agreement": {"margin": 0.05, "all methods": {"on_each_member's_sign": {"agree": 3, "disagree": 0}, "on_each_pair's_order": {"agree": 3, "disagree": 0}}, "PBEsol against r²SCAN": {"on_each_member's_sign": {"agree": 3, "disagree": 0}, "on_each_pair's_order": {"agree": 3, "disagree": 0}, "mean_difference": -0.29, "mean_absolute_difference_as_percent_of_the_mean_size": 35.4, "mean_absolute_difference_in_changes_between_members_as_percent_of_their_mean_size": 15.4}, "RPBE against r²SCAN": {"on_each_member's_sign": {"agree": 3, "disagree": 0}, "on_each_pair's_order": {"agree": 3, "disagree": 0}, "mean_difference": -0.29, "mean_absolute_difference_as_percent_of_the_mean_size": 35.4, "mean_absolute_difference_in_changes_between_members_as_percent_of_their_mean_size": 22.3}}}, {"quantity": "activation energy of that mover's dilute flux in the easiest direction less the perfect crystal's, in eV (with the segregation energy counted)", "methods_and_checks": ["r²SCAN forms and saddles in the DFT code, from a learned potential's search, with the other methods as single points on those structures, scaled to their own lattices. They're at 0 K, with one defect in a small periodic cell. Each migration barrier counts from the lowest state in its own cell, so a boundary that binds the mover can have a higher one than the crystal and still carry more. A migration barrier leaves out the cost of forming the defect. Antisites weren't sought beside a guest, while one of the host's own defects stands for any small group that was found with that atom less or more. Too few measurements could be compared to pass or fail our migration barriers in conducting compounds. The mean error of r²SCAN was 1.56 eV for 3 loosely measured activation energies of guests in films of TiN (205% of their size, with all of ours too high). Such measurements disagree widely, and a film may have open gaps between its grains. The perfect crystal's energy, from which a segregation energy counts, is corrected to a cell of 324 sites, by r²SCAN's change there, in every method. "], "members": [{"member": "Σ3 (112)[1-10] symmetric tilt boundary", "r²SCAN": -1.48, "PBEsol": -1.7, "RPBE": -1.34}, {"member": "Σ11 (113)[1-10] symmetric tilt boundary", "note": "At the boundary a lone Si vacancy's lowest form has antisites in r²SCAN. Those weren't sought systematically beside the guest, so the pair may be only metastable, and its values don't compare with that vacancy's.", "r²SCAN": -1.59, "PBEsol": -1.8, "RPBE": -1.41}, {"member": "Σ5 (310)[001] symmetric tilt boundary", "note": "At the boundary a lone Si vacancy's lowest form has antisites in r²SCAN. Those weren't sought systematically beside the guest, so the pair may be only metastable, and its values don't compare with that vacancy's.", "r²SCAN": -1.03, "PBEsol": -1.18, "RPBE": -0.93}], "agreement": {"margin": 0.05, "all methods": {"on_each_member's_sign": {"agree": 3, "disagree": 0}, "on_each_pair's_order": {"agree": 3, "disagree": 0}}, "PBEsol against r²SCAN": {"on_each_member's_sign": {"agree": 3, "disagree": 0}, "on_each_pair's_order": {"agree": 3, "disagree": 0}, "mean_difference": -0.193, "mean_absolute_difference_as_percent_of_the_mean_size": 14.1, "mean_absolute_difference_in_changes_between_members_as_percent_of_their_mean_size": 12.5}, "RPBE against r²SCAN": {"on_each_member's_sign": {"agree": 3, "disagree": 0}, "on_each_pair's_order": {"agree": 3, "disagree": 0}, "mean_difference": 0.14, "mean_absolute_difference_as_percent_of_the_mean_size": 10.2, "mean_absolute_difference_in_changes_between_members_as_percent_of_their_mean_size": 14.3}}}]}